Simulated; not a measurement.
{"material": "Cmcm ZrSi₂(010) on P-31m PbSb₂O₆(10-12)", "family": "metals on semiconductors and insulators", "design": {"substrate": "PbSb2O6", "film": "ZrSi2", "fit": 1}, "method": "One abrupt interface between two stoichiometric slabs in vacuum, at 0 K, with the film strained to the substrate. Indices are on the axes of each space group's standard setting. Each crystal was relaxed beforehand in r²SCAN+rVV10 in VASP. The learned potential PET-MAD ranked its faces and endings, and with D3 chose the arrangement, and but for magnetic metals and some other magnets set the film's thinning and inner displacements and each slab's far face, which DFT holds as they are. r²SCAN+rVV10 in our DFT code (PAW, 480 eV, dipole correction) relaxed up to 6 Å on each side of the interface, and the same atoms of each slab alone, for up to three pairs of endings. The values are those of the pair with the highest work of separation less the cost of its two cuts, which is the potential's less what the bare slabs gain in DFT. Band edges are those of the unstrained bulk crystals in HSE06, plus any spin–orbit shift from r²SCAN in VASP, lined up by the atoms' potentials in each slab's middle, and followed to the interface along any field there.", "check_against_measurements": {"summary": "The barriers were compared with published measurements on 249 pairs, whatever face was measured and with a pair's two barriers related by its measured gap, and were 0.45 eV off for electrons and 0.53 for holes (root mean square), with the largest misses on wide gaps. Their differences between two substrates under one metal beat predicting none, though for electrons only narrowly without the gaps of over 5 eV, but those between two metals on one substrate didn't: they were 0.44 eV off against 0.38, though 70% of those measured at 0.2 eV or more had the right sign. The works were compared with those of 62 pairs, mostly from liquid drops on ceramics or glass and then raised by 28% (the median by which the solid metals' calculated surface energies exceed their liquids' measured surface tensions), and were 0.76 J/m² too high on average, most of all on nitrides, SiC and diamond, and their differences were worse than predicting none (1.04 against 0.54 J/m²). The dipole is unchecked. Where two metals' barriers were calculated to differ by 0.65 eV or more, the measured difference was typically a third of that, so a ranking of metals is the calculation's, and may not hold in real contacts. The 25 electron barriers that were calculated at 0.6 eV or less, with 1.5 eV or more for holes, were 0.5 eV too low on average. About a fifth of the library was added after this comparison: most of its magnets, ordered alloys and semimetals, every crystal of over 24 atoms, and those with Pr, Nd or a noble gas. Eleven electron barriers with those metals, seven of them Cr's, were then 0.77 eV off, or 0.43 without Cr on BN, which was 2.2 eV too low. Three more were stopped unfinished.", "properties": {"electron barrier": {"bar": "missed, with an error in a change of substrate of 0.63 eV, against a bar of 0.40 and 1.31 for predicting no change", "least_change_taken_as_resolved": "0.65 eV"}, "hole barrier": {"bar": "missed, with an error in a change of substrate of 0.80 eV, against a bar of 0.40 and 1.71 for predicting no change", "least_change_taken_as_resolved": "0.8 eV"}}, "failed": {"a barrier's change between two metals on one substrate": "an error of 0.44 eV, against a bar of 0.40 and 0.38 for predicting no change", "work of separation": "an error in a change of 1.04 J/m², against a bar of 0.45 and 0.54 for predicting no change"}}, "known_limit": "Against measurements of liquid metals on crystals with a gap, this method's works of separation did worse than predicting no change. They are those of ideal, clean faces, and can be many times the measured ones, above all on diamond, SiC and nitrides.", "warnings": ["Nothing tests how far the two crystals would react in time, or whether this interface could be grown. Other faces, endings or oxygen contents can give very different values."], "caution": "Some of these results are doubtful; see the notes after them.", "substrate": {"formula": "PbSb2O6", "space_group": "P-31m", "lattice_lengths_A": [5.313, 5.313, 5.35], "face": "(10-12)", "cells_in_the_ending": 1, "outer_planes_before_relaxing": "SbO, O at 0.5 Å, PbO₂ at 1.0 Å, SbO at 1.6 Å", "on_the_relaxed_bare_face": "each element's outermost atom lies at a depth of 0.0 Å for O, 0.7 Å for Sb and 1.1 Å for Pb", "hse06_gap_eV": 3.21, "r2scan_rvv10_gap_without_spin_orbit_coupling_eV": 2.53, "spin_orbit_coupling_included": true, "bare_ionisation_energy_eV": 7.37, "bare_electron_affinity_eV": 4.16}, "film": {"formula": "ZrSi2", "space_group": "Cmcm", "lattice_lengths_A": [3.682, 14.811, 3.664], "face": "(010)", "cells_in_the_ending": 1, "outer_planes_before_relaxing": "Zr, Si at 0.8 Å, Si at 2.3 Å", "on_the_relaxed_bare_face": "each element's outermost atom lies at a depth of 0.0 Å for Si and 0.5 Å for Zr", "note": "The lattice lengths are the unstrained crystal's, and the bare levels the strained film's.", "bare_work_function_eV": 4.05}, "fit": "4 cells of ZrSi₂(010) on 1 of PbSb₂O₆(10-12), with [101] along [1-210], in 56.6 Å² and 120 atoms; the film is strained by +2.6% and +2.1% in the plane and −1.5% along its normal", "values": {"electron_barrier_eV": 0.1, "hole_barrier_eV": 3.11, "work_of_separation_J_per_m2": 2.53, "shortest_distance_across_A": 2.04, "interface_dipole_eV": -0.22}, "standard_errors": {"electron_barrier_eV": 0.2, "hole_barrier_eV": 0.2, "interface_dipole_eV": 0.2}, "definitions": {"electron_barrier_eV": "The substrate's conduction edge less the Fermi level.", "hole_barrier_eV": "The Fermi level less the substrate's valence edge.", "work_of_separation_J_per_m2": "The energy to part the interface into two relaxed slabs, with the film still strained.", "shortest_distance_across_A": "The shortest distance between an atom of the substrate and one of the film.", "interface_dipole_eV": "How far joining raises the film's levels against the substrate's, from where a common vacuum level puts them.", "standard_errors": "Rough allowances for tied endings, a field in a slab, charge in r²SCAN's bands or a semimetal's gap on the k-mesh. They aren't statistical, and leave out the method's own error."}, "search": ["the learned potential PET-MAD, with D3's dispersion, relaxed 32 placings of 3 pairs of endings, and has a work of separation of 2.73 J/m² for this one", "PbSb₂O₆ ends, before relaxing and in one cell of its face, in SbO, O at 0.5 Å, PbO₂ at 1.0 Å, SbO at 1.6 Å", "ZrSi₂ ends, before relaxing and in one cell of its face, in Zr, Si at 0.8 Å, Si at 2.3 Å"], "other_endings": ["in the same DFT with ZrSi₂ ending in Si, Zr at 0.8 Å, Si₂ at 2.9 Å, which ranks 0.62 J/m² behind: electron barrier 0.06 eV, hole barrier 3.16 eV, dipole −0.08 eV and work of separation 1.91 J/m², with a bare work function of 4.13 eV for ZrSi₂ and Si–O nearest across (its joined cell's furthest atom, of O, moved 2.43 Å; less sure, for charge in r²SCAN's own bands, a rearranged joined cell and the start of a reaction or of mixing)", "in the same DFT with ZrSi₂ ending in Si₂, Zr at 2.1 Å, Si at 2.9 Å, which ranks 0.69 J/m² behind: electron barrier 0.69 eV, hole barrier 2.53 eV, dipole +0.30 eV and work of separation 1.77 J/m², with a bare work function of 5.14 eV for ZrSi₂ and Si–O nearest across (its joined cell's furthest atom, of O, moved 1.05 Å)"], "bonding": "shortest distance across 2.04 Å (Zr–O, the film's atom first); contacts within 1.17 times their covalent radii and 0.7 Å of both atoms' shortest: Zr–O 12.4 per nm² at 2.04–2.59 Å", "structure": {"cell_A": [[5.313, 0.0, 0.0], [0.0, 10.645, 0.0], [0.0, 0.0, 46.08]], "symbols": "O Sb O O Pb O O Sb O O Sb O O Pb O O Sb O O Sb O O Pb O O Sb O O Sb O O Pb O O Sb O O Sb O O Pb O O Sb O O Sb O O Pb O O Sb O O Sb O O Pb O O Sb O O Sb O O Pb O O Sb O Si Si Zr Si Si Zr Si Si Zr Si Si Zr Si Si Zr Si Si Zr Si Si Zr Si Si Zr Si Si Zr Si Si Zr Si Si Zr Si Si Zr Si Si Zr Si Si Zr Si Si Zr Si Si Zr", "substrate_atoms": 72, "positions_from_the_learned_potential_A": [[3.21, 9.74, 6.96], [2.95, 7.93, 7.63], [2.01, 6.44, 7.04], [1.05, 0.9, 7.77], [2.6, 4.23, 8.1], [4.58, 7.27, 8.24], [3.68, 1.87, 8.34], [2.65, 0.14, 8.6], [2.05, 8.88, 9.09], [0.67, 3.4, 9.24], [0.03, 1.46, 9.36], [4.32, 10.42, 9.65], [3.61, 4.77, 10.17], [5.3, 8.17, 10.26], [1.68, 0.77, 10.26], [1.01, 5.77, 10.73], [5.31, 4.08, 11.02], [4.68, 2.21, 11.11], [3.29, 7.26, 11.63], [2.64, 5.4, 11.83], [1.64, 3.7, 12.1], [1.01, 8.79, 12.51], [2.66, 1.4, 12.59], [4.31, 4.66, 12.66], [3.66, 9.75, 13.06], [2.66, 8.05, 13.36], [2.02, 6.17, 13.54], [0.64, 0.61, 13.94], [0.0, 9.37, 14.13], [4.31, 7.68, 14.42], [3.66, 2.12, 14.82], [0.0, 5.38, 14.9], [1.65, 8.63, 14.98], [1.01, 3.08, 15.38], [5.31, 1.38, 15.67], [4.67, 10.14, 15.85], [3.3, 4.59, 16.25], [2.66, 2.71, 16.44], [1.65, 1.01, 16.73], [1.01, 6.1, 17.13], [2.66, 9.36, 17.21], [4.31, 1.97, 17.29], [3.66, 7.06, 17.69], [2.66, 5.36, 17.98], [2.02, 3.48, 18.17], [0.64, 8.57, 18.57], [0.0, 6.69, 18.75], [4.31, 4.99, 19.04], [3.66, 10.08, 19.44], [0.0, 2.69, 19.52], [1.65, 5.95, 19.6], [0.99, 0.41, 20.04], [0.0, 9.33, 20.26], [4.65, 7.45, 20.48], [3.33, 1.88, 21.03], [2.64, 0.01, 21.07], [1.65, 8.94, 21.33], [0.96, 3.3, 21.97], [2.66, 6.57, 21.71], [4.3, 9.9, 21.91], [3.64, 4.32, 22.42], [2.65, 2.63, 22.76], [1.98, 0.71, 22.85], [0.54, 5.9, 23.11], [5.29, 4.06, 23.54], [4.22, 2.32, 23.98], [3.7, 7.8, 24.73], [0.01, 10.48, 23.9], [1.76, 3.32, 24.46], [1.9, 9.92, 25.52], [0.4, 7.43, 24.52], [4.53, 4.63, 25.27], [1.84, 1.76, 39.11], [1.84, 9.73, 39.12], [3.16, 0.43, 36.97], [0.51, 0.42, 36.26], [4.5, 1.75, 34.71], [1.84, 1.75, 33.95], [3.17, 3.08, 31.83], [3.17, 0.42, 31.83], [1.86, 9.74, 29.71], [1.93, 1.79, 28.98], [3.42, 0.64, 27.43], [3.17, 3.28, 26.32], [1.84, 7.08, 39.11], [1.84, 4.41, 39.12], [3.16, 5.75, 36.97], [0.51, 5.75, 36.26], [4.5, 7.07, 34.71], [1.84, 7.07, 33.95], [3.17, 8.4, 31.83], [3.17, 5.75, 31.83], [1.81, 4.41, 29.71], [1.82, 7.06, 29.06], [3.03, 5.81, 27.43], [3.08, 8.54, 26.5], [4.5, 9.74, 39.11], [4.49, 7.07, 39.12], [0.51, 8.41, 36.97], [3.17, 8.41, 36.26], [1.84, 9.73, 34.71], [4.5, 9.73, 33.95], [0.51, 0.42, 31.83], [0.51, 8.41, 31.83], [4.46, 7.05, 29.72], [4.49, 9.75, 29.02], [0.42, 8.31, 27.55], [0.78, 0.27, 26.89], [4.5, 4.42, 39.11], [4.49, 1.75, 39.12], [0.51, 3.09, 36.97], [3.17, 3.09, 36.26], [1.84, 4.41, 34.71], [4.5, 4.41, 33.95], [0.51, 5.74, 31.83], [0.51, 3.08, 31.83], [4.54, 1.77, 29.75], [4.42, 4.35, 28.87], [0.55, 2.97, 27.42], [0.39, 5.66, 26.82]], "relaxed_positions_A": [[3.21, 9.74, 6.96], [2.95, 7.93, 7.63], [2.01, 6.44, 7.04], [1.05, 0.9, 7.77], [2.6, 4.23, 8.1], [4.58, 7.27, 8.24], [3.68, 1.87, 8.34], [2.65, 0.14, 8.6], [2.05, 8.88, 9.09], [0.67, 3.4, 9.24], [0.03, 1.46, 9.36], [4.32, 10.42, 9.65], [3.61, 4.77, 10.17], [5.3, 8.17, 10.26], [1.68, 0.77, 10.26], [1.01, 5.77, 10.73], [5.31, 4.08, 11.02], [4.68, 2.21, 11.11], [3.29, 7.26, 11.63], [2.64, 5.4, 11.83], [1.64, 3.7, 12.1], [1.01, 8.79, 12.51], [2.66, 1.4, 12.59], [4.31, 4.66, 12.66], [3.66, 9.75, 13.06], [2.66, 8.05, 13.36], [2.02, 6.17, 13.54], [0.64, 0.61, 13.94], [0.0, 9.37, 14.13], [4.31, 7.68, 14.42], [3.66, 2.12, 14.82], [0.0, 5.38, 14.9], [1.65, 8.63, 14.98], [1.01, 3.08, 15.38], [5.31, 1.38, 15.67], [4.67, 10.14, 15.85], [3.3, 4.59, 16.25], [2.66, 2.71, 16.44], [1.65, 1.01, 16.73], [1.01, 6.1, 17.13], [2.66, 9.36, 17.21], [4.31, 1.97, 17.29], [3.66, 7.06, 17.69], [2.66, 5.36, 17.98], [2.02, 3.48, 18.17], [0.64, 8.57, 18.57], [0.0, 6.69, 18.75], [4.31, 4.99, 19.04], [3.66, 10.08, 19.44], [0.0, 2.69, 19.52], [1.65, 5.95, 19.6], [0.99, 0.4, 20.0], [-0.01, 9.33, 20.27], [4.64, 7.46, 20.46], [3.32, 1.89, 20.96], [2.64, 0.03, 21.06], [1.64, 8.96, 21.32], [0.94, 3.29, 21.89], [2.71, 6.62, 21.9], [4.28, 9.89, 21.89], [3.64, 4.33, 22.32], [2.64, 2.66, 22.7], [2.0, 0.75, 22.82], [0.5, 5.92, 23.0], [5.3, 4.09, 23.45], [4.2, 2.39, 23.94], [3.6, 7.58, 24.56], [-0.04, 10.52, 23.92], [1.74, 3.39, 24.34], [1.88, 9.77, 25.41], [0.3, 7.5, 24.42], [4.57, 4.64, 25.17], [1.85, 1.72, 39.1], [1.84, 9.7, 39.11], [3.17, 0.39, 36.96], [0.51, 0.39, 36.25], [4.5, 1.71, 34.71], [1.84, 1.71, 33.94], [3.18, 3.04, 31.82], [3.18, 0.39, 31.83], [1.86, 9.7, 29.72], [1.92, 1.72, 28.9], [3.41, 0.52, 27.31], [3.31, 3.18, 26.25], [1.85, 7.05, 39.1], [1.84, 4.38, 39.11], [3.17, 5.71, 36.96], [0.51, 5.71, 36.25], [4.5, 7.04, 34.71], [1.84, 7.04, 33.94], [3.18, 8.37, 31.82], [3.18, 5.71, 31.83], [1.84, 4.37, 29.7], [1.81, 7.03, 28.98], [3.07, 5.73, 27.4], [3.09, 8.44, 26.38], [4.51, 9.71, 39.1], [4.5, 7.04, 39.11], [0.51, 8.37, 36.96], [3.17, 8.37, 36.25], [1.84, 9.7, 34.71], [4.5, 9.7, 33.94], [0.52, 0.38, 31.82], [0.52, 8.37, 31.83], [4.46, 7.05, 29.69], [4.49, 9.72, 28.93], [0.43, 8.27, 27.46], [0.77, 0.21, 26.79], [4.51, 4.39, 39.1], [4.5, 1.71, 39.11], [0.51, 3.05, 36.96], [3.17, 3.05, 36.25], [1.84, 4.38, 34.71], [4.5, 4.38, 33.94], [0.52, 5.7, 31.82], [0.52, 3.05, 31.83], [4.53, 1.73, 29.71], [4.47, 4.33, 28.84], [0.61, 2.94, 27.32], [0.43, 5.63, 26.74]], "largest_force_eV_per_A": 0.079}, "notes_on_the_results": {"warnings": ["The Fermi level has reached r²SCAN's own conduction band, whose carriers hold it back, so the barriers are less sure. The edges are read just behind the relaxed atoms.", "The joined cell has rearranged, moving an atom of O in PbSb₂O₆ by 1.8 Å, and another search could end elsewhere.", "The crystals have begun to react or mix, and the values include that. These atoms have lost at least half of their shortest bonds to their own crystal, and are bonded to the other: 2 O of PbSb₂O₆ (from Sb to Zr) and 1 Sb of PbSb₂O₆ (from O to Zr)."]}, "run_times": ["structure search with the learned potential PET-MAD and D3 (120 atoms): 532 s on 16 vCPUs (AMD EPYC).", "r²SCAN+rVV10 potentials and edges of a bulk crystal in our DFT code (9 atoms): 5 s on 16 vCPUs (AMD EPYC).", "HSE06 band edges of a bulk crystal in our DFT code (9 atoms): 10 s on 16 vCPUs (AMD EPYC).", "r²SCAN+rVV10 relaxation of a slab in our DFT code, 7 runs (48 to 120 atoms): 26 to 371 s each on 16 vCPUs (AMD EPYC).", "r²SCAN+rVV10 single point of a slab in our DFT code, 7 runs (48 to 120 atoms): 38 to 299 s each on 16 vCPUs (AMD EPYC, Intel Xeon)."]}